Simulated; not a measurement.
{"material": "Pm-3m SmRh(100) on Fm-3m LaAs(100)", "family": "metals on semiconductors and insulators", "design": {"substrate": "LaAs", "film": "SmRh", "fit": 1}, "method": "Our DFT code. r²SCAN+rVV10 with PAW at 480 eV and a dipole correction, on two stoichiometric slabs that meet at one interface, in vacuum. A metal's slab is about 12 Å thick, and another's about 18 to 22 Å, or less in the densest crystals. The learned potential PET-MAD, with D3, thins the strained film, relaxes each slab's far face, and searches the placings of a few stored endings. It moves a magnetic metal, and some other magnets, only as a whole, and those thin as a usual metal does. For up to three pairs of endings, DFT then relaxes up to 6 Å on each side of the interface, with the rest of the film rigid, and the same atoms of each slab alone. The values are those of the pair with the highest work of separation less the cost of its two cuts, which is the potential's less what the bare slabs gain in DFT. Band edges are the unstrained bulk crystals' in HSE06, plus spin–orbit shifts from r²SCAN in VASP where an element is as heavy as Cu (in a magnet, only with Se, Br, Te or I). They are lined up by the atoms' potentials in each slab's middle, and followed to the interface along any field there. Where a metal's carriers enter r²SCAN's own bands, they are read just behind the relaxed atoms. The crystals were relaxed once beforehand in VASP's r²SCAN+rVV10, and PET-MAD ranked their faces.", "check_against_measurements": {"summary": "The barriers were compared with published measurements on 249 pairs, whatever face was measured and with a pair's two barriers related by its measured gap, and were 0.45 eV off for electrons and 0.53 for holes (root mean square), with the largest misses on wide gaps. Their differences between two substrates under one metal beat predicting none, though for electrons only narrowly without the gaps of over 5 eV, but those between two metals on one substrate didn't: they were 0.44 eV off against 0.38, though 70% of those measured at 0.2 eV or more had the right sign. The works were compared with those of 62 pairs, mostly from liquid drops on ceramics or glass and then raised by 28% (the median by which the solid metals' calculated surface energies exceed their liquids' measured surface tensions), and were 0.76 J/m² too high on average, most of all on nitrides, SiC and diamond, and their differences were worse than predicting none (1.04 against 0.54 J/m²). The dipole is unchecked. Where two metals' barriers were calculated to differ by 0.65 eV or more, the measured difference was typically a third of that, so a ranking of metals is the calculation's, and may not hold in real contacts. The 25 electron barriers that were calculated at 0.6 eV or less, with 1.5 eV or more for holes, were 0.5 eV too low on average. About a fifth of the library was added after this comparison: most of its magnets, ordered alloys and semimetals, every crystal of over 24 atoms, and those with Pr, Nd or a noble gas. Eleven electron barriers with those metals, seven of them Cr's, were then 0.77 eV off, or 0.43 without Cr on BN, which was 2.2 eV too low. Three more were stopped unfinished.", "properties": {"electron barrier": {"bar": "missed, with an error in a change of substrate of 0.63 eV, against a bar of 0.40 and 1.31 for predicting no change", "least_change_taken_as_resolved": "0.65 eV"}, "hole barrier": {"bar": "missed, with an error in a change of substrate of 0.80 eV, against a bar of 0.40 and 1.71 for predicting no change", "least_change_taken_as_resolved": "0.8 eV"}}, "failed": {"a barrier's change between two metals on one substrate": "an error of 0.44 eV, against a bar of 0.40 and 0.38 for predicting no change", "work of separation": "an error in a change of 1.04 J/m², against a bar of 0.45 and 0.54 for predicting no change"}}, "known_limit": "Against measurements of liquid metals on crystals with a gap, this method's works of separation did worse than predicting no change. They are those of ideal, clean faces, and can be many times the measured ones, above all on diamond, SiC and nitrides. Where our DFT code holds a lanthanide's 4f shell in the core, it uses pslibrary's PAW files with an added f projector. That projector was set by agreement with VASP, so a repeat in VASP isn't wholly independent. Our DFT code often warns that a k-mesh, which is shifted off Γ, lacks the crystal's symmetry. For 107 bulk crystals with that warning, the HSE06 gaps were within 0.1 eV of VASP's. Its effect on the slabs is untested.", "no_result": "LaAs has no gap in HSE06 with spin–orbit coupling.", "run_times": ["structure search with the learned potential PET-MAD and D3 (144 atoms): 249 s on 16 vCPUs (AMD EPYC).", "r²SCAN+rVV10 potentials and edges of a bulk crystal in our DFT code (2 atoms): 5 s on 16 vCPUs (AMD EPYC).", "HSE06 band edges of a bulk crystal in our DFT code (2 atoms): 5 s on 16 vCPUs (AMD EPYC)."]}